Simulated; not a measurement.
{"series": "S replaced by X (1.4 per nm², or 1/8 for each (1×1) cell of the unreconstructed face), on a monolayer of MoS₂", "what_changes": "the halogen X", "about": "These values are gathered from the members' own records, and the series may have further members that aren't given here. A pair of members is compared in the methods that have both. The methods disagree on it if two put it in opposite orders, each by more than any stated margin, and it's otherwise too close to tell if one is within that margin. Signs are counted likewise. A percentage is null where the mean size is within the margin. Agreement between methods doesn't show that they're right.", "quantities": [{"quantity": "the mean energy of S(surface) + HX(g) + 1/2 H₂(g) → X(surface) + H₂S(g), in eV", "methods_and_checks": ["r²SCAN+rVV10, on the lowest structures that a search on learned potentials and DFT's relaxations found. A mean or a change counts from the starting surface. RPBE, rev-vdW-DF2 and HSE06 are single points on the r²SCAN+rVV10 structures and lattice, and of those only rev-vdW-DF2 has dispersion. The cell keeps the untreated lattice, so a modified layer can be strained. Energies have no zero-point, thermal or spin–orbit terms, and none is a barrier. These values haven't been checked against measurements."], "members": [{"member": "F", "note": "The added atoms lie on the surface, and break none of its back bonds.", "r²SCAN+rVV10": 1.98, "RPBE": 1.95, "rev-vdW-DF2": 2.24, "HSE06": 2.13}, {"member": "Cl", "note": "The added atoms lie on the surface, and break none of its back bonds.", "r²SCAN+rVV10": 1.68, "RPBE": 1.83, "rev-vdW-DF2": 1.82, "HSE06": 1.72}], "agreement": {"margin": 0.03, "all methods": {"on_each_member's_sign": {"agree": 2, "disagree": 0}, "on_each_pair's_order": {"agree": 1, "disagree": 0}}, "RPBE against r²SCAN+rVV10": {"on_each_member's_sign": {"agree": 2, "disagree": 0}, "on_each_pair's_order": {"agree": 1, "disagree": 0}, "mean_difference": 0.06, "mean_absolute_difference_as_percent_of_the_mean_size": 4.9, "mean_absolute_difference_in_changes_between_members_as_percent_of_their_mean_size": 60.0}, "rev-vdW-DF2 against r²SCAN+rVV10": {"on_each_member's_sign": {"agree": 2, "disagree": 0}, "on_each_pair's_order": {"agree": 1, "disagree": 0}, "mean_difference": 0.2, "mean_absolute_difference_as_percent_of_the_mean_size": 10.9, "mean_absolute_difference_in_changes_between_members_as_percent_of_their_mean_size": 40.0}, "HSE06 against r²SCAN+rVV10": {"on_each_member's_sign": {"agree": 2, "disagree": 0}, "on_each_pair's_order": {"agree": 1, "disagree": 0}, "mean_difference": 0.095, "mean_absolute_difference_as_percent_of_the_mean_size": 5.2, "mean_absolute_difference_in_changes_between_members_as_percent_of_their_mean_size": 36.7}}}, {"quantity": "the rise of the vacuum level over the slab's inside, in eV", "methods_and_checks": ["r²SCAN+rVV10, on the lowest structures that a search on learned potentials and DFT's relaxations found. A mean or a change counts from the starting surface. RPBE, rev-vdW-DF2 and HSE06 are single points on the r²SCAN+rVV10 structures and lattice, and of those only rev-vdW-DF2 has dispersion. The cell keeps the untreated lattice, so a modified layer can be strained. Energies have no zero-point, thermal or spin–orbit terms, and none is a barrier. These values haven't been checked against measurements."], "members": [{"member": "F", "r²SCAN+rVV10": 0.04, "RPBE": 0.04, "rev-vdW-DF2": 0.04, "HSE06": 0.04}, {"member": "Cl", "r²SCAN+rVV10": -0.09, "RPBE": -0.09, "rev-vdW-DF2": -0.08, "HSE06": -0.1}], "agreement": {"margin": 0.03, "all methods": {"on_each_member's_sign": {"agree": 2, "disagree": 0}, "on_each_pair's_order": {"agree": 1, "disagree": 0}}, "RPBE against r²SCAN+rVV10": {"on_each_member's_sign": {"agree": 2, "disagree": 0}, "on_each_pair's_order": {"agree": 1, "disagree": 0}, "mean_difference": 0.0, "mean_absolute_difference_as_percent_of_the_mean_size": 0.0, "mean_absolute_difference_in_changes_between_members_as_percent_of_their_mean_size": 0.0}, "rev-vdW-DF2 against r²SCAN+rVV10": {"on_each_member's_sign": {"agree": 2, "disagree": 0}, "on_each_pair's_order": {"agree": 1, "disagree": 0}, "mean_difference": 0.005, "mean_absolute_difference_as_percent_of_the_mean_size": 7.7, "mean_absolute_difference_in_changes_between_members_as_percent_of_their_mean_size": 7.7}, "HSE06 against r²SCAN+rVV10": {"on_each_member's_sign": {"agree": 2, "disagree": 0}, "on_each_pair's_order": {"agree": 1, "disagree": 0}, "mean_difference": -0.005, "mean_absolute_difference_as_percent_of_the_mean_size": 7.7, "mean_absolute_difference_in_changes_between_members_as_percent_of_their_mean_size": 7.7}}}]}